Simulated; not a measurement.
{"material": "Pm-3m PrCd(100) on P-3m1 CaZn₂P₂(10-11)", "family": "metals on semiconductors and insulators", "design": {"substrate": "CaZn2P2", "film": "PrCd", "fit": 1}, "method": "One abrupt interface between two stoichiometric slabs in vacuum, at 0 K, with the film strained to the substrate. Indices are on the axes of each space group's standard setting. Each crystal was relaxed beforehand in r²SCAN+rVV10 in VASP. The learned potential PET-MAD ranked its faces and endings, and with D3 chose the arrangement, and but for magnetic metals and some other magnets set the film's thinning and inner displacements and each slab's far face, which DFT holds as they are. r²SCAN+rVV10 in our DFT code (PAW, 480 eV, dipole correction) relaxed up to 6 Å on each side of the interface, and the same atoms of each slab alone, for up to three pairs of endings. The values are those of the pair with the highest work of separation less the cost of its two cuts, which is the potential's less what the bare slabs gain in DFT. Band edges are those of the unstrained bulk crystals in HSE06, plus any spin–orbit shift from r²SCAN in VASP, lined up by the atoms' potentials in each slab's middle, and followed to the interface along any field there.", "check_against_measurements": {"summary": "The barriers were compared with published measurements on 249 pairs, whatever face was measured and with a pair's two barriers related by its measured gap, and were 0.45 eV off for electrons and 0.53 for holes (root mean square), with the largest misses on wide gaps. Their differences between two substrates under one metal beat predicting none, though for electrons only narrowly without the gaps of over 5 eV, but those between two metals on one substrate didn't: they were 0.44 eV off against 0.38, though 70% of those measured at 0.2 eV or more had the right sign. The works were compared with those of 62 pairs, mostly from liquid drops on ceramics or glass and then raised by 28% (the median by which the solid metals' calculated surface energies exceed their liquids' measured surface tensions), and were 0.76 J/m² too high on average, most of all on nitrides, SiC and diamond, and their differences were worse than predicting none (1.04 against 0.54 J/m²). The dipole is unchecked. Where two metals' barriers were calculated to differ by 0.65 eV or more, the measured difference was typically a third of that, so a ranking of metals is the calculation's, and may not hold in real contacts. The 25 electron barriers that were calculated at 0.6 eV or less, with 1.5 eV or more for holes, were 0.5 eV too low on average. About a fifth of the library was added after this comparison: most of its magnets, ordered alloys and semimetals, every crystal of over 24 atoms, and those with Pr, Nd or a noble gas. Eleven electron barriers with those metals, seven of them Cr's, were then 0.77 eV off, or 0.43 without Cr on BN, which was 2.2 eV too low. Three more were stopped unfinished.", "properties": {"electron barrier": {"bar": "missed, with an error in a change of substrate of 0.63 eV, against a bar of 0.40 and 1.31 for predicting no change", "least_change_taken_as_resolved": "0.65 eV"}, "hole barrier": {"bar": "missed, with an error in a change of substrate of 0.80 eV, against a bar of 0.40 and 1.71 for predicting no change", "least_change_taken_as_resolved": "0.8 eV"}}, "failed": {"a barrier's change between two metals on one substrate": "an error of 0.44 eV, against a bar of 0.40 and 0.38 for predicting no change", "work of separation": "an error in a change of 1.04 J/m², against a bar of 0.45 and 0.54 for predicting no change"}}, "known_limit": "Against measurements of liquid metals on crystals with a gap, this method's works of separation did worse than predicting no change. They are those of ideal, clean faces, and can be many times the measured ones, above all on diamond, SiC and nitrides.", "warnings": ["The 4f electrons of Pr are held in the core, as for a trivalent atom, by pslibrary's PAW files with an added f projector that was set by agreement with VASP.", "Nothing tests how far the two crystals would react in time, or whether this interface could be grown. Other faces, endings or oxygen contents can give very different values."], "caution": "Some of these results are doubtful; see the notes after them.", "substrate": {"formula": "CaZn2P2", "space_group": "P-3m1", "lattice_lengths_A": [4.004, 4.004, 6.79], "face": "(10-11)", "cells_in_the_ending": 1, "outer_planes_before_relaxing": "Zn, CaP at 0.8 Å, P at 1.1 Å, Zn at 1.9 Å", "on_the_relaxed_bare_face": "each element's outermost atom lies at a depth of 0.0 Å for Zn, 0.1 Å for P and 0.4 Å for Ca", "hse06_gap_eV": 1.5, "r2scan_rvv10_gap_without_spin_orbit_coupling_eV": 1.08, "spin_orbit_coupling_included": true, "bare_ionisation_energy_eV": 4.21, "bare_electron_affinity_eV": 2.71}, "film": {"formula": "PrCd", "space_group": "Pm-3m", "lattice_lengths_A": [3.85, 3.85, 3.85], "face": "(100)", "cells_in_the_ending": 1, "outer_planes_before_relaxing": "Pr, Cd at 1.9 Å", "on_the_relaxed_bare_face": "each element's outermost atom lies at a depth of 0.0 Å for Pr and 1.7 Å for Cd", "note": "The lattice lengths are the unstrained crystal's, and the bare levels the strained film's.", "bare_work_function_eV": 2.83}, "fit": "4 cells of PrCd(100) on 2 of CaZn₂P₂(10-11), with [010] along [1-210], in 61.1 Å² and 104 atoms; the film is strained by +4.0% and −1.0% in the plane and −3.1% along its normal", "values": {"electron_barrier_eV": 0.47, "hole_barrier_eV": 1.02, "work_of_separation_J_per_m2": 1.68, "shortest_distance_across_A": 2.72, "interface_dipole_eV": -0.35}, "standard_errors": {}, "definitions": {"electron_barrier_eV": "The substrate's conduction edge less the Fermi level.", "hole_barrier_eV": "The Fermi level less the substrate's valence edge.", "work_of_separation_J_per_m2": "The energy to part the interface into two relaxed slabs, with the film still strained.", "shortest_distance_across_A": "The shortest distance between an atom of the substrate and one of the film.", "interface_dipole_eV": "How far joining raises the film's levels against the substrate's, from where a common vacuum level puts them."}, "search": ["the learned potential PET-MAD, with D3's dispersion, relaxed 32 placings of 2 pairs of endings, and has a work of separation of 1.84 J/m² for this one", "CaZn₂P₂ ends, before relaxing and in one cell of its face, in Zn, CaP at 0.8 Å, P at 1.1 Å, Zn at 1.9 Å", "PrCd ends, before relaxing and in one cell of its face, in Pr, Cd at 1.9 Å", "the potential has no spin, and was given La in place of Pr"], "other_endings": ["in the same DFT with PrCd ending in Cd, Pr at 1.9 Å, which ranks 0.71 J/m² behind: electron barrier 0.87 eV, hole barrier 0.63 eV, dipole +0.41 eV and work of separation 0.98 J/m², with a bare work function of 3.99 eV for PrCd and Cd–P nearest across (its joined cell's furthest atom, of Cd, moved 0.56 Å)"], "bonding": "shortest distance across 2.72 Å (Cd–Zn, the film's atom first); contacts within 1.17 times their covalent radii and 0.7 Å of both atoms' shortest: Cd–Zn 3.3 per nm² at 2.72 Å, Pr–P 16.4 per nm² at 3.00–3.37 Å, Pr–Zn 16.4 per nm² at 3.05–3.12 Å, Pr–Ca 6.6 per nm² at 3.54–3.68 Å", "structure": {"cell_A": [[4.004, 0.0, 0.0], [0.0, 15.248, 0.0], [0.0, 0.0, 48.0]], "symbols": "Zn P Ca P Zn Zn P Ca P Zn Zn P Ca P Zn Zn P Ca P Zn Zn P Ca P Zn Zn P Ca P Zn Zn P Ca P Zn Zn P Ca P Zn Zn P Ca P Zn Zn P Ca P Zn Zn P Ca P Zn Zn P Ca P Zn Zn P Ca P Zn Zn P Ca P Zn Zn P Ca P Zn Zn P Ca P Zn Cd Pr Cd Pr Cd Pr Cd Pr Cd Pr Cd Pr Cd Pr Cd Pr Cd Pr Cd Pr Cd Pr Cd Pr", "substrate_atoms": 80, "positions_from_the_learned_potential_A": [[2.0, 0.92, 6.83], [4.0, 2.11, 6.99], [2.0, 4.2, 7.27], [4.0, 6.28, 7.41], [2.0, 7.33, 8.28], [0.0, 2.48, 9.41], [2.0, 3.66, 10.12], [4.0, 5.78, 10.35], [4.0, 0.27, 10.6], [2.0, 1.43, 11.27], [2.0, 4.09, 12.5], [0.0, 5.25, 13.21], [2.0, 7.36, 13.43], [2.0, 1.86, 13.65], [0.0, 3.01, 14.35], [-0.0, 5.67, 15.59], [2.0, 6.82, 16.3], [2.0, 1.32, 16.52], [-0.0, 3.43, 16.73], [2.0, 4.59, 17.44], [2.0, 7.25, 18.68], [2.0, 0.78, 19.39], [0.0, 2.89, 19.6], [2.0, 5.01, 19.82], [0.0, 6.16, 20.53], [2.0, 1.2, 21.77], [0.0, 2.35, 22.48], [2.0, 4.47, 22.69], [4.0, 6.59, 22.91], [0.0, 0.12, 23.62], [0.01, 2.81, 24.84], [2.01, 3.94, 25.63], [4.0, 6.03, 25.8], [0.04, 0.56, 25.93], [2.05, 1.69, 26.7], [2.04, 4.3, 28.02], [0.03, 5.51, 28.96], [0.05, 15.15, 28.58], [2.16, 2.07, 29.11], [0.2, 2.08, 30.51], [4.0, 8.54, 6.83], [2.0, 9.73, 6.99], [4.0, 11.82, 7.27], [2.0, 13.91, 7.41], [4.0, 14.96, 8.28], [2.0, 10.1, 9.41], [4.0, 11.28, 10.12], [2.0, 13.41, 10.35], [2.0, 7.89, 10.6], [0.0, 9.06, 11.27], [-0.0, 11.72, 12.5], [2.0, 12.87, 13.21], [0.0, 14.99, 13.43], [-0.0, 9.48, 13.65], [2.0, 10.63, 14.35], [2.0, 13.3, 15.59], [0.0, 14.45, 16.3], [0.0, 8.94, 16.52], [2.0, 11.06, 16.73], [0.0, 12.21, 17.44], [4.0, 14.87, 18.68], [0.0, 8.4, 19.39], [2.0, 10.52, 19.6], [4.0, 12.63, 19.82], [2.0, 13.79, 20.53], [4.0, 8.82, 21.77], [2.0, 9.98, 22.48], [-0.0, 12.09, 22.69], [2.0, 14.21, 22.91], [2.0, 7.74, 23.62], [2.0, 10.43, 24.84], [4.0, 11.56, 25.63], [2.01, 13.65, 25.8], [1.97, 8.18, 25.93], [3.96, 9.32, 26.7], [3.98, 11.93, 28.02], [1.98, 13.14, 28.95], [1.96, 7.53, 28.59], [3.85, 9.7, 29.11], [1.81, 9.71, 30.5], [0.99, 9.5, 41.17], [2.99, 11.41, 39.35], [0.99, 9.51, 37.39], [3.2, 11.35, 35.47], [1.48, 10.01, 33.2], [3.81, 12.04, 31.09], [0.99, 5.69, 41.17], [2.99, 7.6, 39.35], [0.99, 5.7, 37.39], [2.84, 7.71, 35.39], [0.81, 5.59, 33.76], [3.8, 7.75, 31.66], [0.99, 1.88, 41.17], [2.99, 3.78, 39.35], [0.99, 1.88, 37.39], [2.78, 3.72, 35.47], [0.54, 2.37, 33.21], [2.19, 4.41, 31.1], [0.99, 13.31, 41.17], [2.99, 15.22, 39.35], [0.99, 13.32, 37.39], [3.12, 0.09, 35.39], [1.16, 13.23, 33.77], [2.22, 0.11, 31.65]], "relaxed_positions_A": [[2.0, 0.92, 6.83], [4.0, 2.11, 6.99], [2.0, 4.2, 7.27], [4.0, 6.28, 7.41], [2.0, 7.33, 8.28], [0.0, 2.48, 9.41], [2.0, 3.66, 10.12], [4.0, 5.78, 10.35], [4.0, 0.27, 10.6], [2.0, 1.43, 11.27], [2.0, 4.09, 12.5], [0.0, 5.25, 13.21], [2.0, 7.36, 13.43], [2.0, 1.86, 13.65], [0.0, 3.01, 14.35], [0.0, 5.67, 15.59], [2.0, 6.82, 16.3], [2.0, 1.32, 16.52], [0.0, 3.43, 16.73], [2.0, 4.59, 17.44], [2.0, 7.25, 18.68], [2.0, 0.78, 19.39], [0.0, 2.89, 19.6], [2.0, 5.01, 19.82], [0.0, 6.16, 20.53], [2.0, 1.2, 21.77], [0.0, 2.35, 22.48], [2.0, 4.47, 22.69], [4.0, 6.59, 22.91], [0.0, 0.12, 23.62], [0.01, 2.82, 24.86], [2.0, 3.95, 25.65], [4.0, 6.03, 25.83], [0.04, 0.57, 25.93], [2.05, 1.71, 26.73], [2.04, 4.32, 28.06], [0.02, 5.56, 29.01], [0.04, 15.19, 28.59], [2.15, 2.09, 29.13], [0.17, 2.15, 30.5], [4.0, 8.54, 6.83], [2.0, 9.73, 6.99], [4.0, 11.82, 7.27], [2.0, 13.91, 7.41], [4.0, 14.96, 8.28], [2.0, 10.1, 9.41], [4.0, 11.28, 10.12], [2.0, 13.41, 10.35], [2.0, 7.89, 10.6], [0.0, 9.06, 11.27], [0.0, 11.72, 12.5], [2.0, 12.87, 13.21], [0.0, 14.99, 13.43], [0.0, 9.48, 13.65], [2.0, 10.63, 14.35], [2.0, 13.3, 15.59], [0.0, 14.45, 16.3], [0.0, 8.94, 16.52], [2.0, 11.06, 16.73], [0.0, 12.21, 17.44], [4.0, 14.87, 18.68], [0.0, 8.4, 19.39], [2.0, 10.52, 19.6], [4.0, 12.63, 19.82], [2.0, 13.79, 20.53], [4.0, 8.82, 21.77], [2.0, 9.98, 22.48], [0.0, 12.09, 22.69], [2.0, 14.21, 22.91], [2.0, 7.74, 23.62], [2.0, 10.44, 24.86], [4.0, 11.57, 25.65], [2.01, 13.66, 25.83], [1.97, 8.19, 25.93], [3.96, 9.33, 26.73], [3.97, 11.94, 28.06], [1.98, 13.19, 29.01], [1.96, 7.56, 28.59], [3.86, 9.71, 29.13], [1.83, 9.77, 30.5], [0.99, 9.48, 41.06], [2.99, 11.39, 39.24], [0.99, 9.49, 37.28], [3.19, 11.35, 35.42], [1.43, 10.02, 33.18], [3.82, 12.08, 31.11], [0.99, 5.67, 41.06], [2.99, 7.57, 39.24], [0.99, 5.67, 37.28], [2.86, 7.68, 35.25], [0.77, 5.53, 33.75], [3.84, 7.73, 31.59], [0.99, 1.85, 41.06], [2.99, 3.76, 39.24], [0.99, 1.86, 37.28], [2.8, 3.72, 35.42], [0.57, 2.39, 33.18], [2.18, 4.46, 31.11], [0.99, 13.29, 41.06], [2.99, 15.2, 39.24], [0.99, 13.3, 37.28], [3.12, 0.06, 35.26], [1.21, 13.16, 33.75], [2.16, 0.1, 31.59]], "largest_force_eV_per_A": 0.046}, "notes_on_the_results": {"warnings": ["The joined cell has rearranged, moving an atom of Zn in CaZn₂P₂ by 1.3 Å and an atom of Pr in PrCd by 1.2 Å, and another search could end elsewhere.", "In the joined cell, through much of the slab of PrCd, some distances between neighbours have changed by about 0.7 Å beyond any strain, so it may no longer have the structure that is named."]}, "run_times": ["structure search with the learned potential PET-MAD and D3 (104 atoms): 225 s on 16 vCPUs (AMD EPYC).", "r²SCAN+rVV10 potentials and edges of a bulk crystal in our DFT code (5 atoms): 6 s on 16 vCPUs (AMD EPYC).", "HSE06 band edges of a bulk crystal in our DFT code (5 atoms): 8 s on 16 vCPUs (AMD EPYC).", "r²SCAN+rVV10 relaxation of a slab in our DFT code, 3 runs (80 to 104 atoms): 79 to 301 s each on 16 vCPUs (AMD EPYC).", "r²SCAN+rVV10 single point of a slab in our DFT code, 3 runs (80 to 104 atoms): 86 to 223 s each on 16 vCPUs (AMD EPYC, Intel Xeon).", "r²SCAN+rVV10 relaxation of a slab in our DFT code (24 atoms): 80 s on 16 vCPUs (AMD EPYC).", "r²SCAN+rVV10 single point of a slab in our DFT code, 2 runs (24 atoms): 76 to 93 s each on 16 vCPUs (AMD EPYC, Intel Xeon).", "r²SCAN+rVV10 relaxation of a slab in our DFT code (24 atoms): 132 s on 16 vCPUs (Intel Xeon)."]}